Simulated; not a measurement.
{"material": "Fm-3m ZrO₂(110) on Aea2 Si₂CN₄(100)", "family": "junctions of semiconductors and insulators", "design": {"substrate": "Si2CN4", "film": "ZrO2 Fm-3m", "fit": 1}, "method": "One abrupt interface between two stoichiometric slabs in vacuum, at 0 K, with the film strained to the substrate. Indices are on the axes of each space group's standard setting. Each crystal was relaxed beforehand in r²SCAN+rVV10 in VASP. The learned potential PET-MAD ranked its faces and endings, and with D3 chose the arrangement, and but for magnetic metals and some other magnets set the film's thinning and inner displacements and each slab's far face, which DFT holds as they are. r²SCAN+rVV10 in our DFT code (PAW, 480 eV, dipole correction) relaxed up to 6 Å on each side of the interface, and the same atoms of each slab alone, for up to three pairs of endings. The values are those of the pair with the highest work of separation less the cost of its two cuts, which is the potential's less what the bare slabs gain in DFT. Band edges are those of the unstrained bulk crystals in HSE06, plus any spin–orbit shift from r²SCAN in VASP, lined up by the atoms' potentials in each slab's middle, and followed to the interface along any field there.", "check_against_measurements": {"summary": "The valence offsets were compared with published measurements on 103 pairs, whatever face was measured, and the conduction offsets on 40, many of them derived from measured gaps. They were 0.91 and 0.93 eV off (root mean square). Half of the valence offsets were within 0.38 eV, but 19 missed by over 1 eV, and the worst by 3.9 eV. Sorted afterwards, those with a face that is said to be made neutral by a partly filled plane, or with a warning of a field, did no better than predicting no change, and those with a gap of over 6 eV were about 1.2 eV off. The work and the dipole are unchecked. About a fifth of the library was added after this comparison: most of its magnets, ordered alloys and semimetals, every crystal of over 24 atoms, and those with Pr, Nd or a noble gas.", "properties": {"valence offset": {"bar": "missed, with a mean error in a change of 0.92 eV, against a bar of 0.35 and 1.76 for predicting no change", "least_change_taken_as_resolved": "0.95 eV"}, "conduction offset": {"bar": "missed, with a mean error in a change of 0.70 eV, against a bar of 0.35 and 1.42 for predicting no change", "least_change_taken_as_resolved": "0.95 eV"}}}, "known_limit": "Our DFT code often warns that a k-mesh, which is shifted off Γ, lacks the crystal's symmetry. For 107 bulk crystals with that warning, the HSE06 gaps were within 0.1 eV of VASP's. Its effect on the slabs is untested.", "warnings": ["Nothing tests how far the two crystals would react in time, or whether this interface could be grown. Other faces, endings or oxygen contents can give very different values."], "substrate": {"formula": "Si2CN4", "space_group": "Aea2", "lattice_lengths_A": [5.447, 13.937, 4.835], "face": "(100)", "cells_in_the_ending": 1, "outer_planes_before_relaxing": "SiN, CN₂ at 0.7 Å, SiN at 1.3 Å, SiN at 2.8 Å", "on_the_relaxed_bare_face": "each element's outermost atom lies at a depth of 0.0 Å for N, 0.4 Å for C and 0.5 Å for Si", "hse06_gap_eV": 5.77, "r2scan_rvv10_gap_without_spin_orbit_coupling_eV": 4.9, "spin_orbit_coupling_included": false, "bare_ionisation_energy_eV": 7.69, "bare_electron_affinity_eV": 1.92}, "film": {"formula": "ZrO2", "space_group": "Fm-3m", "lattice_lengths_A": [5.081, 5.081, 5.081], "face": "(110)", "cells_in_the_ending": 1, "outer_planes_before_relaxing": "ZrO₂, ZrO₂ at 1.8 Å", "on_the_relaxed_bare_face": "each element's outermost atom lies at a depth of 0.0 Å for O and 0.2 Å for Zr", "note": "The lattice lengths are the unstrained crystal's, and the bare levels the strained film's.", "hse06_gap_eV": 5.0, "r2scan_rvv10_gap_without_spin_orbit_coupling_eV": 3.89, "spin_orbit_coupling_included": true, "bare_ionisation_energy_eV": 6.27, "bare_electron_affinity_eV": 1.27}, "fit": "4 cells of ZrO₂(110) on 2 of Si₂CN₄(100), with [001] along [001], in 67.4 Å² and 230 atoms; the film is strained by −3.0% and −4.8% in the plane and +3.1% along its normal", "values": {"valence_offset_eV": -1.09, "conduction_offset_eV": -1.86, "work_of_separation_J_per_m2": 2.1, "shortest_distance_across_A": 1.64, "interface_dipole_eV": -2.51, "alignment": "staggered (type II), with the lower conduction edge in ZrO₂ and the higher valence edge in Si₂CN₄"}, "standard_errors": {}, "definitions": {"valence_offset_eV": "The film's valence edge less the substrate's.", "conduction_offset_eV": "The film's conduction edge less the substrate's.", "work_of_separation_J_per_m2": "The energy to part the interface into two relaxed slabs, with the film still strained.", "shortest_distance_across_A": "The shortest distance between an atom of the substrate and one of the film.", "interface_dipole_eV": "How far joining raises the film's levels against the substrate's, from where a common vacuum level puts them."}, "search": ["the learned potential PET-MAD, with D3's dispersion, relaxed 32 placings, and has a work of separation of 2.20 J/m² for this one", "Si₂CN₄ ends, before relaxing and in one cell of its face, in SiN, CN₂ at 0.7 Å, SiN at 1.3 Å, SiN at 2.8 Å", "ZrO₂ ends, before relaxing and in one cell of its face, in ZrO₂, ZrO₂ at 1.8 Å"], "other_endings": [], "bonding": "shortest distance across 1.64 Å (O–Si, the film's atom first); contacts within 1.17 times their covalent radii and 0.7 Å of both atoms' shortest: O–Si 3.0 per nm² at 1.64–1.65 Å, Zr–N 4.5 per nm² at 2.16–2.41 Å", "structure": {"cell_A": [[4.835, 0.0, 0.0], [0.0, 13.937, 0.0], [0.0, 0.0, 51.2]], "symbols": "N Si N C N Si N N Si N C N Si N N Si N C N Si N N Si N C N Si N N Si N C N Si N N Si N C N Si N N Si N C N Si N N Si N C N Si N N Si N C N Si N N Si N C N Si N N Si N C N Si N N Si N C N Si N N Si N C N Si N N Si N C N Si N Zr O O Zr O O Zr O O Zr O O Zr O O Zr O O Zr O O Zr O O Zr O O Zr O O Zr O O Zr O O Zr O O Zr O O Zr O O Zr O O Zr O O Zr O O Zr O O Zr O O Zr O O Zr O O Zr O O Zr O O Zr O O Zr O O Zr O O Zr O O Zr O O Zr O O Zr O O Zr O O Zr O O Zr O O Zr O O Zr O O Zr O O Zr O O Zr O O Zr O O Zr O O Zr O O Zr O O Zr O O", "substrate_atoms": 98, "positions_from_the_learned_potential_A": [[4.1, 2.68, 6.51], [2.61, 2.33, 7.01], [1.89, 0.84, 6.94], [2.13, 13.57, 6.97], [4.68, 5.42, 7.0], [4.81, 3.79, 7.53], [1.66, 3.5, 7.81], [4.1, 3.74, 9.15], [2.42, 4.1, 9.26], [2.15, 5.76, 9.45], [4.62, 13.9, 9.75], [4.61, 1.13, 10.03], [0.0, 2.79, 10.37], [1.67, 3.19, 10.53], [4.1, 3.17, 11.88], [2.42, 2.82, 12.04], [2.14, 1.2, 12.42], [2.18, 0.0, 12.56], [4.56, 5.77, 12.7], [0.01, 4.15, 13.09], [1.68, 3.8, 13.24], [4.1, 3.8, 14.61], [2.42, 4.15, 14.76], [2.14, 5.77, 15.15], [4.59, 0.0, 15.29], [4.56, 1.2, 15.43], [0.01, 2.82, 15.81], [1.68, 3.17, 15.97], [4.1, 3.17, 17.33], [2.42, 2.82, 17.48], [2.14, 1.2, 17.87], [2.18, 0.0, 18.01], [4.56, 5.77, 18.15], [0.01, 4.15, 18.54], [1.68, 3.8, 18.69], [4.13, 3.76, 20.05], [2.45, 4.08, 20.22], [2.18, 5.68, 20.69], [4.63, 13.83, 20.67], [4.68, 1.1, 20.61], [0.06, 2.69, 21.18], [1.73, 3.01, 21.36], [4.15, 2.93, 22.72], [2.51, 2.39, 22.78], [2.53, 0.63, 22.66], [2.66, 13.51, 23.19], [0.61, 5.37, 23.61], [0.27, 3.71, 24.0], [1.69, 2.78, 24.18], [1.68, 9.65, 6.51], [0.19, 9.3, 7.01], [4.3, 7.8, 6.94], [4.55, 6.6, 6.97], [2.27, 12.39, 7.0], [2.4, 10.76, 7.53], [4.08, 10.46, 7.81], [1.68, 10.71, 9.15], [0.0, 11.07, 9.26], [4.56, 12.73, 9.45], [2.2, 6.93, 9.75], [2.19, 8.1, 10.03], [2.42, 9.76, 10.37], [4.09, 10.16, 10.53], [1.68, 10.14, 11.88], [0.01, 9.78, 12.04], [4.56, 8.16, 12.42], [4.59, 6.97, 12.56], [2.14, 12.74, 12.7], [2.42, 11.12, 13.09], [4.1, 10.77, 13.24], [1.68, 10.77, 14.61], [0.01, 11.12, 14.76], [4.56, 12.74, 15.15], [2.18, 6.97, 15.29], [2.14, 8.16, 15.43], [2.42, 9.78, 15.81], [4.1, 10.14, 15.97], [1.68, 10.14, 17.33], [0.01, 9.78, 17.48], [4.56, 8.16, 17.87], [4.59, 6.97, 18.01], [2.14, 12.74, 18.15], [2.42, 11.12, 18.54], [4.1, 10.77, 18.69], [1.65, 10.74, 20.03], [4.81, 11.03, 20.25], [4.52, 12.63, 20.74], [2.18, 6.88, 20.67], [2.11, 8.08, 20.65], [2.36, 9.67, 21.18], [4.04, 9.95, 21.36], [1.51, 10.01, 22.66], [4.77, 9.31, 22.81], [0.08, 7.58, 22.77], [0.32, 6.48, 23.2], [2.83, 12.45, 23.8], [2.46, 10.72, 23.9], [3.8, 9.71, 24.11], [3.05, 2.3, 44.43], [4.25, 4.05, 44.68], [1.85, 4.05, 44.69], [0.63, 4.05, 42.94], [1.85, 2.31, 42.78], [4.23, 2.31, 42.78], [3.05, 2.31, 40.87], [4.29, 4.05, 40.94], [1.83, 4.05, 40.94], [0.63, 4.05, 39.09], [1.86, 2.31, 39.09], [4.24, 2.31, 39.09], [3.05, 2.31, 37.24], [4.28, 4.05, 37.24], [1.82, 4.05, 37.24], [0.63, 4.05, 35.39], [1.86, 2.31, 35.39], [4.24, 2.31, 35.39], [3.05, 2.31, 33.54], [4.28, 4.05, 33.54], [1.82, 4.05, 33.54], [0.63, 4.05, 31.68], [1.86, 2.31, 31.69], [4.24, 2.31, 31.68], [3.06, 2.25, 29.85], [4.26, 4.05, 29.87], [1.82, 4.03, 29.84], [0.75, 4.01, 28.12], [1.87, 2.19, 28.0], [4.24, 2.46, 27.8], [2.78, 2.28, 26.07], [4.14, 3.87, 25.32], [1.85, 4.15, 26.39], [3.05, 5.79, 44.43], [4.25, 7.53, 44.68], [1.85, 7.53, 44.69], [0.63, 7.53, 42.94], [1.85, 5.79, 42.78], [4.23, 5.79, 42.78], [3.05, 5.79, 40.87], [4.29, 7.53, 40.94], [1.83, 7.53, 40.94], [0.63, 7.53, 39.09], [1.86, 5.79, 39.09], [4.24, 5.79, 39.09], [3.05, 5.79, 37.24], [4.28, 7.53, 37.24], [1.82, 7.53, 37.24], [0.63, 7.53, 35.39], [1.86, 5.79, 35.39], [4.24, 5.79, 35.39], [3.05, 5.79, 33.54], [4.28, 7.53, 33.54], [1.82, 7.53, 33.54], [0.63, 7.53, 31.68], [1.86, 5.79, 31.69], [4.24, 5.79, 31.68], [3.07, 5.83, 29.9], [4.3, 7.45, 29.82], [1.82, 7.6, 29.85], [0.72, 7.53, 27.78], [1.98, 5.9, 28.08], [4.34, 5.64, 27.81], [3.08, 5.8, 26.25], [4.38, 7.47, 26.07], [1.96, 7.46, 26.07], [3.05, 9.27, 44.43], [4.25, 11.02, 44.68], [1.85, 11.01, 44.69], [0.63, 11.02, 42.94], [1.85, 9.27, 42.78], [4.23, 9.27, 42.78], [3.05, 9.27, 40.87], [4.29, 11.02, 40.94], [1.83, 11.02, 40.94], [0.63, 11.02, 39.09], [1.86, 9.28, 39.09], [4.24, 9.27, 39.09], [3.05, 9.27, 37.24], [4.28, 11.02, 37.24], [1.82, 11.02, 37.24], [0.63, 11.02, 35.39], [1.86, 9.28, 35.39], [4.24, 9.27, 35.39], [3.05, 9.27, 33.54], [4.28, 11.02, 33.54], [1.82, 11.02, 33.54], [0.63, 11.02, 31.68], [1.86, 9.28, 31.69], [4.24, 9.27, 31.68], [3.04, 9.24, 29.85], [4.29, 11.01, 29.81], [1.86, 11.02, 29.87], [0.51, 10.99, 28.06], [1.85, 9.39, 27.84], [4.24, 9.14, 28.04], [3.25, 9.19, 26.15], [4.18, 11.09, 26.41], [1.84, 10.76, 25.41], [3.05, 12.76, 44.43], [4.25, 0.56, 44.68], [1.85, 0.56, 44.69], [0.63, 0.56, 42.94], [1.85, 12.76, 42.78], [4.23, 12.76, 42.78], [3.05, 12.76, 40.87], [4.29, 0.56, 40.94], [1.83, 0.56, 40.94], [0.63, 0.56, 39.09], [1.86, 12.76, 39.09], [4.24, 12.76, 39.09], [3.05, 12.76, 37.24], [4.28, 0.56, 37.24], [1.82, 0.56, 37.24], [0.63, 0.56, 35.39], [1.86, 12.76, 35.39], [4.24, 12.76, 35.39], [3.05, 12.76, 33.54], [4.28, 0.56, 33.54], [1.82, 0.56, 33.54], [0.63, 0.56, 31.68], [1.86, 12.76, 31.69], [4.24, 12.76, 31.68], [3.03, 12.8, 29.87], [4.3, 0.64, 29.84], [1.82, 0.5, 29.82], [0.52, 0.59, 27.74], [1.75, 12.61, 27.8], [4.13, 12.89, 28.06], [3.01, 12.79, 26.21], [4.1, 0.57, 26.04], [1.69, 0.52, 26.06]], "relaxed_positions_A": [[4.1, 2.68, 6.51], [2.61, 2.33, 7.01], [1.89, 0.84, 6.94], [2.13, 13.57, 6.97], [4.68, 5.42, 7.0], [4.81, 3.79, 7.53], [1.66, 3.5, 7.81], [4.1, 3.74, 9.15], [2.42, 4.1, 9.26], [2.15, 5.76, 9.45], [4.62, 13.9, 9.75], [4.61, 1.13, 10.03], [0.0, 2.79, 10.37], [1.67, 3.19, 10.53], [4.1, 3.17, 11.88], [2.42, 2.82, 12.04], [2.14, 1.2, 12.42], [2.18, 0.0, 12.56], [4.56, 5.77, 12.7], [0.01, 4.15, 13.09], [1.68, 3.8, 13.24], [4.1, 3.8, 14.61], [2.42, 4.15, 14.76], [2.14, 5.77, 15.15], [4.59, 0.0, 15.29], [4.56, 1.2, 15.43], [0.01, 2.82, 15.81], [1.68, 3.17, 15.97], [4.1, 3.17, 17.33], [2.42, 2.82, 17.48], [2.14, 1.2, 17.87], [2.18, 0.0, 18.01], [4.56, 5.77, 18.15], [0.01, 4.15, 18.54], [1.68, 3.8, 18.69], [4.13, 3.76, 20.06], [2.45, 4.08, 20.22], [2.15, 5.68, 20.69], [4.62, 13.83, 20.68], [4.67, 1.1, 20.63], [0.06, 2.69, 21.18], [1.74, 3.01, 21.37], [4.16, 2.94, 22.74], [2.52, 2.4, 22.79], [2.55, 0.64, 22.7], [2.68, 13.51, 23.21], [0.61, 5.38, 23.63], [0.28, 3.72, 24.0], [1.7, 2.79, 24.2], [1.68, 9.65, 6.51], [0.19, 9.3, 7.01], [4.3, 7.8, 6.94], [4.55, 6.6, 6.97], [2.27, 12.39, 7.0], [2.4, 10.76, 7.53], [4.08, 10.46, 7.81], [1.68, 10.71, 9.15], [0.0, 11.07, 9.26], [4.56, 12.73, 9.45], [2.2, 6.93, 9.75], [2.19, 8.1, 10.03], [2.42, 9.76, 10.37], [4.09, 10.16, 10.53], [1.68, 10.14, 11.88], [0.01, 9.78, 12.04], [4.56, 8.16, 12.42], [4.59, 6.97, 12.56], [2.14, 12.74, 12.7], [2.42, 11.12, 13.09], [4.1, 10.77, 13.24], [1.68, 10.77, 14.61], [0.01, 11.12, 14.76], [4.56, 12.74, 15.15], [2.18, 6.97, 15.29], [2.14, 8.16, 15.43], [2.42, 9.78, 15.81], [4.1, 10.14, 15.97], [1.68, 10.14, 17.33], [0.01, 9.78, 17.48], [4.56, 8.16, 17.87], [4.59, 6.97, 18.01], [2.14, 12.74, 18.15], [2.42, 11.12, 18.54], [4.1, 10.77, 18.69], [1.65, 10.75, 20.04], [4.8, 11.03, 20.24], [4.49, 12.63, 20.74], [2.16, 6.88, 20.66], [2.1, 8.09, 20.64], [2.35, 9.67, 21.17], [4.04, 9.95, 21.37], [1.51, 10.01, 22.67], [4.77, 9.3, 22.81], [0.08, 7.58, 22.77], [0.32, 6.48, 23.21], [2.84, 12.44, 23.82], [2.46, 10.72, 23.91], [3.81, 9.71, 24.12], [3.05, 2.3, 44.45], [4.25, 4.04, 44.7], [1.85, 4.04, 44.71], [0.63, 4.04, 42.97], [1.85, 2.3, 42.81], [4.24, 2.3, 42.8], [3.05, 2.3, 40.9], [4.29, 4.04, 40.97], [1.84, 4.04, 40.96], [0.64, 4.04, 39.12], [1.87, 2.3, 39.12], [4.24, 2.3, 39.12], [3.05, 2.3, 37.27], [4.28, 4.04, 37.27], [1.82, 4.04, 37.27], [0.64, 4.04, 35.42], [1.87, 2.3, 35.42], [4.24, 2.3, 35.42], [3.05, 2.3, 33.56], [4.28, 4.04, 33.56], [1.82, 4.04, 33.56], [0.64, 4.04, 31.71], [1.87, 2.3, 31.71], [4.24, 2.3, 31.71], [3.07, 2.25, 29.85], [4.27, 4.05, 29.89], [1.83, 4.03, 29.86], [0.76, 4.01, 28.12], [1.87, 2.19, 28.01], [4.24, 2.44, 27.84], [2.79, 2.27, 26.06], [4.18, 3.85, 25.35], [1.87, 4.14, 26.41], [3.05, 5.78, 44.45], [4.25, 7.53, 44.7], [1.85, 7.53, 44.71], [0.63, 7.53, 42.97], [1.85, 5.79, 42.81], [4.24, 5.79, 42.8], [3.05, 5.79, 40.9], [4.29, 7.53, 40.97], [1.84, 7.53, 40.96], [0.64, 7.53, 39.12], [1.87, 5.79, 39.12], [4.24, 5.79, 39.12], [3.05, 5.79, 37.27], [4.28, 7.53, 37.27], [1.82, 7.53, 37.27], [0.64, 7.53, 35.42], [1.87, 5.79, 35.42], [4.24, 5.79, 35.42], [3.05, 5.79, 33.56], [4.28, 7.53, 33.56], [1.82, 7.53, 33.56], [0.64, 7.53, 31.71], [1.87, 5.79, 31.71], [4.24, 5.79, 31.71], [3.08, 5.82, 29.91], [4.3, 7.45, 29.83], [1.82, 7.6, 29.87], [0.72, 7.53, 27.79], [1.98, 5.89, 28.1], [4.35, 5.63, 27.83], [3.09, 5.79, 26.25], [4.39, 7.47, 26.08], [1.96, 7.45, 26.08], [3.05, 9.27, 44.45], [4.25, 11.01, 44.7], [1.85, 11.01, 44.71], [0.63, 11.01, 42.97], [1.85, 9.27, 42.81], [4.24, 9.27, 42.8], [3.05, 9.27, 40.9], [4.29, 11.01, 40.97], [1.84, 11.01, 40.96], [0.64, 11.01, 39.12], [1.87, 9.27, 39.12], [4.24, 9.27, 39.12], [3.05, 9.27, 37.27], [4.28, 11.01, 37.27], [1.82, 11.01, 37.27], [0.64, 11.01, 35.42], [1.87, 9.27, 35.42], [4.24, 9.27, 35.42], [3.05, 9.27, 33.56], [4.28, 11.01, 33.56], [1.82, 11.01, 33.56], [0.64, 11.01, 31.71], [1.87, 9.27, 31.71], [4.24, 9.27, 31.71], [3.04, 9.24, 29.85], [4.29, 11.01, 29.83], [1.84, 11.02, 29.89], [0.51, 10.99, 28.07], [1.86, 9.38, 27.85], [4.25, 9.14, 28.05], [3.25, 9.18, 26.14], [4.18, 11.09, 26.42], [1.84, 10.74, 25.42], [3.05, 12.75, 44.45], [4.25, 0.56, 44.7], [1.85, 0.56, 44.71], [0.63, 0.56, 42.97], [1.85, 12.75, 42.81], [4.24, 12.75, 42.8], [3.05, 12.75, 40.9], [4.29, 0.56, 40.97], [1.84, 0.56, 40.96], [0.64, 0.56, 39.12], [1.87, 12.76, 39.12], [4.24, 12.75, 39.12], [3.05, 12.76, 37.27], [4.28, 0.56, 37.27], [1.82, 0.56, 37.27], [0.64, 0.56, 35.42], [1.87, 12.76, 35.42], [4.24, 12.75, 35.42], [3.05, 12.76, 33.56], [4.28, 0.56, 33.56], [1.82, 0.56, 33.56], [0.64, 0.56, 31.71], [1.87, 12.76, 31.71], [4.24, 12.75, 31.71], [3.03, 12.79, 29.88], [4.3, 0.63, 29.87], [1.81, 0.5, 29.82], [0.53, 0.59, 27.75], [1.77, 12.61, 27.82], [4.14, 12.89, 28.07], [3.02, 12.79, 26.2], [4.11, 0.56, 26.04], [1.7, 0.51, 26.07]], "largest_force_eV_per_A": 0.029}, "notes_on_the_results": {"warnings": ["In the slab of ZrO₂, the elements' potentials have shifted from the bulk's by amounts that differ by 0.48 eV, and their mean places its edges."]}, "run_times": ["structure search with the learned potential PET-MAD and D3 (230 atoms): 1,256 s on 16 vCPUs (AMD EPYC).", "r²SCAN+rVV10 potentials and edges of a bulk crystal in our DFT code, 2 runs (3 to 14 atoms): 3 to 5 s each on 16 vCPUs (AMD EPYC).", "HSE06 band edges of a bulk crystal in our DFT code, 2 runs (3 to 14 atoms): 7 to 16 s each on 16 vCPUs (AMD EPYC, Intel Xeon).", "r²SCAN+rVV10 relaxation of a slab in our DFT code, 3 runs (98 to 230 atoms): 110 to 829 s each on 16 vCPUs (AMD EPYC).", "r²SCAN+rVV10 single point of a slab in our DFT code, 3 runs (98 to 230 atoms): 104 to 362 s each on 16 vCPUs (Intel Xeon)."]}